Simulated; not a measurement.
{"formula": "CuMg31O32", "space_group": "Pm-3m", "property": "lattice thermal conductivity", "of": {"temperature_K": 300}, "method": {"name": "harmonic phonons by finite displacements in r²SCAN", "program": "Our DFT code for the forces and phonopy 4.13 for the interpolation, with our own scripts for the force constants and sums", "known_error": "In our tests of r²SCAN, 11 of 136 crystals with a measured structure had an imaginary mode, and in 7 crystals whose lowest mode was at 20i to 73i cm⁻¹, VASP's lay within 9 cm⁻¹ of it."}, "notes": ["Its magnetic state has less symmetry than its space group, as has any distortion that comes with it, which can split modes, and where it makes two kinds of one named point, the softer is listed.", "The remaining notes are on the crystal's structure and ground state.", "r²SCAN can choose the wrong magnetic order, or give one to a crystal that really has none."], "caution": "Some of these results are doubtful; see the notes after them.", "values": {"conductivity_W_per_m_K": null}, "structure": {"cell": {"a": 8.411}, "sites": [["Cu", "1a", 0, 0, 0], ["Mg", "1b", 0.5, 0.5, 0.5], ["Mg", "3c", 0, 0.5, 0.5], ["Mg", "3d", 0.5, 0, 0], ["Mg", "12i", 0, 0.2495, 0.2495], ["Mg", "12j", 0.5, 0.2499, 0.2499], ["O", "6e", 0.2522, 0, 0], ["O", "6f", 0.25, 0.5, 0.5], ["O", "8g", 0.2497, 0.2497, 0.2497], ["O", "12h", 0.2499, 0.5, 0]], "relaxed_in": "r²SCAN", "starting_structure": "a guess, made by putting other elements into another crystal's structure, and relaxing or resizing it with learned potentials"}, "ground_state": {"method": "r²SCAN", "program": "our DFT code", "energy_above_hull_meV_per_atom": 9, "magnetic_order": "ferromagnetic", "kind_of_order_is_decided_in_this_method": false}, "notes_on_the_results": {"notes": ["No conductivity was calculated, since the Boltzmann equation needs every phonon to be real.", "There are imaginary modes at 1 of the 6 wavevectors that were calculated. The lowest calculated mode is 32i cm⁻¹ at M. It has 60% of its kinetic energy on O and 40% on Mg. O moves furthest. So the crystal would distort at 0 K, unless zero-point motion prevents it. Heat can make such a structure stable, which harmonic phonons can't show.", "The remaining notes are on the crystal's structure and ground state.", "The magnetic order is undecided, since the lowest states are too close to rank with confidence. The spins lie 8.4 Å or more apart and hardly couple, so they would be paramagnetic at all but the lowest temperatures.", "A distortion to a lower symmetry strains the crystal by up to 0.4% and shifts atoms by up to 0.08 Å, which is averaged out in the structure that is given.", "Without a U, the gap in r²SCAN of a compound with moments on an open d shell can be several times too narrow."]}, "run_times": {"this_property": ["Our DFT code, r²SCAN single point, 48 runs (spin-polarised): from 97 s (64 atoms, 128 k-points) to 13 min (128 atoms, 64 k-points) on 16 vCPUs (AMD EPYC), summing to 4.7 h.", "Our DFT code, r²SCAN single point, 100 runs (128 atoms, spin-polarised): from 5.7 min to 9.3 min (both of those: 64 k-points) on 32 vCPUs (AMD EPYC), summing to 11 h.", "Our DFT code, PBEsol+U single point, 2 runs (64 atoms, 3×3×3 k-mesh, spin-polarised): 17 to 21 s each on 16 vCPUs (AMD EPYC).", "Our DFT code, PBEsol+U search for the lowest filling of the orbitals (64 atoms, 4 k-points, spin-polarised, light settings): 78 s on 16 vCPUs (AMD EPYC).", "Our DFT code, PBEsol+U relaxation, 2 runs (64 atoms, spin-polarised): 43 s (3×3×3 k-mesh, 7 steps) and 43 s (5×5×5 k-mesh, 2 steps) on 16 vCPUs (AMD EPYC).", "Our DFT code, PBEsol+U single point with band energies, 2 runs (64 atoms, 5×5×5 k-mesh, spin-polarised): 78 s (bands at 33 k-points) and 1.8 min (bands at 52 k-points) on 16 vCPUs (AMD EPYC).", "Our DFT code, PBEsol+U DFPT permittivity and Born charges with their ground state (64 atoms, 36 k-points, 4×4×4 k-mesh for the field's response in a reduced basis, spin-polarised): 10 min on 32 vCPUs (AMD EPYC).", "phonopy, phonon spectrum and thermal properties from given force constants (64 atoms): 15 s on 4 vCPUs (AMD EPYC).", "phonopy, phonon density of states from given force constants (64 atoms): 5 s on 4 vCPUs (AMD EPYC).", "Together these used 440 vCPU-hours."]}}